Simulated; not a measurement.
{"reaction": "CoH(PF3)3 + SiH4 → CoH2(SiH3)(PF3)3", "what": "Oxidative addition in the gas: the metal inserts into the Si–H bond of SiH4.", "about": "One reaction of two uncharged molecules in the gas. The first is a precursor for atomic layer or chemical vapour deposition, a fragment of one or the product of its earlier exchanges, and the other a co-reactant, etchant, by-product or radical that it may meet. Such reactions run where doses overlap, and are only analogues of those on a surface. The reaction was listed by rule, so the same pair may react faster in another way, and its molecules may never have been made. Each is taken as a monomer, though some, such as BH3 and many of Al's, dimerise. Formulas show which atoms are joined, and no multiple bonds.", "method": {"program": "PySCF 2.15.1, in Gaussian basis sets with density fitting. Elements beyond Kr have scalar-relativistic core potentials, and lighter ones no relativity.", "search": "The learned potential OrbMol-v2 searched each molecule's shapes, conformers and spins. It sought the path from random guesses with the bonds half made, and by drawing the free molecules together, and followed each saddle down on both sides. Isomers of one complex are taken to interconvert freely.", "structures": "The lowest few forms of each molecule and the lowest path's saddles were relaxed in ωB97X-D3(BJ), in def2-TZVP with def2-SVP on C and H. So were that path's intermediates, and the reactants' complex and the deepest one where the potential binds them by over 34 kJ/mol, in one whole spin. That functional also gave the harmonic vibrations (by finite differences), the dipoles, the Mayer bond orders and the Hirshfeld charges, whose free atoms are spherical, spin-restricted Hartree–Fock ones.", "energies": "Single points on those structures in def2-TZVPD, with no counterpoise correction. ωB97M-V is the main method, and each molecule has the spin that is lowest in it. Open shells are unrestricted, and so is a singlet saddle, pair's complex or molecule with a partly filled d shell, where ωB97X-D3(BJ) finds that lower. Those states were tested for stability only in that functional, from which the others start. The d⁰ molecules of Cr, Ru and Os were tested too, unless a doubt says otherwise, but are taken as open shells only where all four functionals prefer that by 8 kJ/mol or more, since exact exchange favours it. Other singlet molecules are restricted and untested. r²SCAN has no exact exchange, and usually puts barriers too low. Spin–orbit coupling is left out, but for the levels of free O, OH and halogen atoms, which are from separate first-order PBE0 runs in our DFT code.", "thermal_terms": "Ideal gases at 1 bar, of rigid rotors with unscaled harmonic vibrations, each in one conformer. The entropy of modes under about 100 cm⁻¹ is damped by Grimme's formula. All the methods share these terms.", "rates": "Transition-state theory from the free reactants over each saddle, with Eckart's tunnelling. That is in series with their meeting, as hard spheres 5 Å across, and with the products' parting, by detailed balance with such a meeting (or for a single product, with its falling apart at kT/h). They're forward rates, in the limit of high pressure, with any complex in a steady state. An error of 10 kJ/mol changes one eightfold at 300 °C. The shared entropies' error can be tenfold too, and isn't in the spread."}, "known_errors": ["Against measurements on small molecules, ωB97M-V missed three of our five marks. Its reaction enthalpies are off by 7 kJ/mol on average (8%) in 27 cases with no transition metal, which passed, and by 20 (24%) in 14 with one, which missed. Its 16 rates of abstraction are off threefold on average, which passed. Its 12 other rates are off twentyfold, and their changes between like cases by 106%, which missed. The worst are its only two of transition metals: Ti(NMe2)4 with NH3 is ten million times too slow, for no known reason, and Fe(CO)4 with H2, which changes spin, 20,000 times too fast. Its 20 activation energies are off by 7 kJ/mol (42%), which missed. In that order CCSD(T), which lacks that Ti case, is off by 6%, 16%, elevenfold, eightfold and 21%. Four more cases have no calculated rate. Nearly all the rates are of silanes and germanes, and none is of Mo, W, Ru, Rh or Ir, nor of an exchange between centres, a silylation, an addition to an oxo or a transfer of O.", "In 47 random cases with a rate, most of them small, a separate search from other random starts gave one over ten times higher in 1 (2%), by 300,000 times, and over ten times lower in 2.", "DFT refines only the potential's lowest saddle for a stage, unless that fails. "], "molecules": {"CoH(PF3)3": {"spin": "singlet", "other_spins_over_it_kJ_mol": {"triplet": {"ωB97M-V": 20.7, "PW6B95-D3(BJ)": 20.4, "PBE0-D3(BJ)": 16.3, "r²SCAN-D4": 40.8}}, "charges_e": ["Co -0.18"], "dipole_D": 1.08, "symmetry_number": 1}, "SiH4": {"spin": "singlet", "reacting_bonds": ["Si–H 1.48 Å, order 0.96"], "charges_e": ["Si +0.29"], "dipole_D": 0.0, "symmetry_number": 12}, "CoH2(SiH3)(PF3)3": {"spin": "singlet", "reacting_bonds": ["Co–Si 2.25 Å, order 0.73", "Co–H 1.47 Å, order 0.65"], "charges_e": ["Co -0.26"], "dipole_D": 0.7, "symmetry_number": 1}}, "the_parted_bond_in_the_product": "Si–H 2.16 Å, order 0.17", "reaction_enthalpy_at_298_K_kJ_mol": {"ωB97M-V": -116.7, "PW6B95-D3(BJ)": -103.7, "PBE0-D3(BJ)": -121.7, "r²SCAN-D4": -134.5, "range": "30.8 kJ/mol, 26% of their mean size", "signs": "agree"}, "of_which_zero_point_kJ_mol": 10.1, "reaction_entropy_at_298_K_J_mol_K": -155.0, "ωB97M-V_reaction_free_energy_at_1_bar_kJ_mol": {"100 °C": -58.6, "200 °C": -43.0, "300 °C": -27.5, "400 °C": -12.2}, "paths": [{"whole_spin": "singlet", "tries": 64, "path": "The lowest found. A lower one may exist."}], "rates": {"no_saddle": "The methods enter only by the reaction's free energy, so their agreement says nothing of the rate's error.", "°C": [100, 200, 300, 400], "log10_rate_constant_cm3_per_molecule_and_s": {"hard spheres": [-9.4, -9.3, -9.3, -9.3]}, "ωB97M-V_log10_chance_per_collision": [0.0, 0.0, 0.0, 0.0], "ωB97M-V_limited_at_300_°C_by": "the reactants' meeting, so this is only a ceiling, and the need to line up can make the real rate far lower"}, "doubts": ["A single product has to lose its energy in collisions, so at a reactor's low pressure the rate can be far lower, or the product may fall apart in another way."], "run_times": ["search over shapes, conformers and spins, with the learned potential OrbMol-v2, 3 runs (5 to 19 atoms): 13 to 64 s each on 4 vCPUs (AMD EPYC, Intel Xeon).", "ωB97X-D3(BJ) relaxations and vibrations, and single points in four functionals, in PySCF, 2 runs (14 to 19 atoms): 4,094 to 9,800 s each on 32 vCPUs (AMD EPYC).", "ωB97X-D3(BJ) relaxations and vibrations, and single points in four functionals, in PySCF (5 atoms): 24 s on 4 vCPUs (AMD EPYC).", "search for a reaction's path, with the learned potential OrbMol-v2 (19 atoms): 417 s on 16 vCPUs (AMD EPYC).", "ωB97X-D3(BJ) single points along a path, in PySCF (19 atoms): 2,948 s on 32 vCPUs (AMD EPYC)."]}